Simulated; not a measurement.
{"formula": "LuY3O6", "space_group": "C2", "property": "lattice thermal conductivity", "of": {"temperature_K": 300}, "method": {"name": "the phonons' Boltzmann equation with three-phonon, four-phonon and isotope scattering, and wave-like tunnelling between branches, on forces from r²SCAN", "program": "The DFT code, phono3py 4.13 and FourPhonon 1.3, with our own scripts for the force constants", "known_error": "In our test of r²SCAN near 300 K on 44 crystals that are bonded in three dimensions, it lay typically 13% above single crystals' measured values and 50% above polycrystals', and one in ten was off by a factor of 2."}, "notes": ["Lu and Y are ordered here on sites with like surroundings, over which a real sample may mix them at random. The conductivity is the ordered model's. Scattering by disorder is left out, so the disordered alloy's may be several times lower, above all where it mixes unlike masses.", "The conductivity is a mean over directions, for the perfect lattice as it is at 0 K, whether or not that survives to this temperature.", "The force constants were fitted to the forces in 142 randomly displaced supercells, with Born charges found by perturbation theory with r²SCAN.", "The strongest bonds set the cubic forces' share, which says little of a loosely held atom.", "The carriers' medians are weighted by the heat that each mode carries, and that of the free path needn't be the product of the other two. These medians follow whichever modes still carry the heat, so more scattering can raise them.", "Branches are counted from the lowest at each wavevector.", "The phonons' mesh has 150 wavevectors, and a listed mode's share of the heat is that of all its equivalent wavevectors together. The modes nearest Γ also stand for the longer waves that the mesh misses, so their shares, and those of the lowest frequencies, depend on the mesh.", "Tunnelling between branches is in the conductivity, and is left out of the shares of the heat and of the medians.", "An element's sites are numbered in the order in which the structure lists them.", "Wavevectors q are in the reciprocal axes of the conventional cell.", "The remaining notes are on the crystal's structure and ground state.", "The gap in r²SCAN is typically 20 to 30% too narrow, by our tests."], "values": {"conductivity_W_per_m_K": 9.9, "conductivity_by_axis_W_per_m_K": {"a": 10, "b": 9.8, "c": 9.9}, "principal_conductivities_W_per_m_K": [9.5, 9.8, 10], "isotopically_pure_conductivity_W_per_m_K": 9.9, "conductivity_in_100_nm_grains_W_per_m_K": 4.6, "conductivity_by_axis_within_one_100_nm_grain_W_per_m_K": {"a": 4.9, "b": 4.5, "c": 4.5}, "frequency_below_which_heat_is_carried_in_100_nm_grains_cm-1": {"50%": 67, "90%": 150}, "percent_of_heat_by_the_lowest_three_branches_in_100_nm_grains": 67, "lattice_thermal_diffusivity_mm2_per_s": 4.3, "isochoric_heat_capacity_MJ_per_m3_K": 2.28, "heat_carriers": {"median_free_path_nm": 140, "median_speed_km_per_s": 3.1, "median_lifetime_ps": 38, "percent_of_heat_capacity_that_carries_half_the_heat": 0.42}, "frequency_below_which_heat_is_carried_cm-1": {"50%": 54, "90%": 96}, "percent_of_heat_by_frequency_cm-1": {"0 to 40": 32, "40 to 60": 26, "60 to 80": 25, "80 to 100": 9, "100 to 120": 2, "120 to 140": 1, "over 140": 5}, "percent_of_heat_by_branch": {"1": 32, "2": 26, "3": 27, "4": 3, "5": 1, "6": 1, "7 to 120": 10}, "modes_that_carry_the_most_heat": [{"branch": 3, "at": "q = (0, 1/5, 0)", "equivalent_wavevectors": 2, "frequency_cm-1": 38, "speed_km_per_s": 6.0, "lifetime_ps": 89, "percent_of_heat": 4.5}, {"branch": 3, "at": "q = (1/15, 0, −1/5)", "equivalent_wavevectors": 2, "frequency_cm-1": 48, "speed_km_per_s": 6.1, "lifetime_ps": 52, "percent_of_heat": 3.5}, {"branch": 3, "at": "q = (2/5, 0, −1/5)", "equivalent_wavevectors": 2, "frequency_cm-1": 56, "speed_km_per_s": 6.0, "lifetime_ps": 39, "percent_of_heat": 3.0}, {"branch": 3, "at": "q = (1/15, 1/5, −1/5)", "equivalent_wavevectors": 4, "frequency_cm-1": 62, "speed_km_per_s": 6.0, "lifetime_ps": 28, "percent_of_heat": 3.0}, {"branch": 1, "at": "q = (1/15, 0, −1/5)", "equivalent_wavevectors": 2, "frequency_cm-1": 24, "speed_km_per_s": 3.1, "lifetime_ps": 170, "percent_of_heat": 3.0}, {"branch": 1, "at": "q = (2/5, 0, −1/5)", "equivalent_wavevectors": 2, "frequency_cm-1": 27, "speed_km_per_s": 3.0, "lifetime_ps": 140, "percent_of_heat": 2.8}, {"branch": 3, "at": "q = (2/5, 1/5, −1/5)", "equivalent_wavevectors": 4, "frequency_cm-1": 69, "speed_km_per_s": 5.8, "lifetime_ps": 24, "percent_of_heat": 2.7}, {"branch": 3, "at": "q = (1/3, 0, 0)", "equivalent_wavevectors": 2, "frequency_cm-1": 63, "speed_km_per_s": 5.7, "lifetime_ps": 40, "percent_of_heat": 2.5}], "heat_capacity_weighted_anharmonic_linewidth_percent_of_frequency": 1.3, "cubic_forces_at_classical_thermal_displacements_percent_of_harmonic": 14, "four_phonon_percent_of_heat_carrying_phonons_scattering": 2, "tunnelling_percent_of_conductivity": 5}, "structure": {"cell": {"a": 14.913, "b": 10.548, "c": 10.543, "beta": 134.99}, "sites": [["Lu", "2a", 0, 0, 0], ["Lu", "2a", 0, 0.498, 0], ["Lu", "4c", 0.249, 0.2819, 0.2166], ["Y", "2b", 0, 0.0636, 0.5], ["Y", "2b", 0, 0.5656, 0.5], ["Y", "4c", 0.0009, 0.2808, 0.2478], ["Y", "4c", 0.0005, 0.7827, 0.7504], ["Y", "4c", 0.2174, 0.5319, 0.4671], ["Y", "4c", 0.2187, 0.0319, 0.969], ["Y", "4c", 0.249, 0.7819, 0.2809], ["O", "4c", 0.0959, 0.6501, 0.2038], ["O", "4c", 0.0981, 0.4119, 0.4879], ["O", "4c", 0.0995, 0.1517, 0.995], ["O", "4c", 0.1017, 0.9104, 0.7087], ["O", "4c", 0.128, 0.9249, 0.2778], ["O", "4c", 0.1285, 0.423, 0.9793], ["O", "4c", 0.1301, 0.1409, 0.4787], ["O", "4c", 0.1305, 0.6427, 0.7814], ["O", "4c", 0.1395, 0.8818, 0.0202], ["O", "4c", 0.1409, 0.1842, 0.7626], ["O", "4c", 0.1417, 0.3798, 0.2587], ["O", "4c", 0.1432, 0.6863, 0.5239]], "relaxed_in": "r²SCAN", "starting_structure": "a guess, made by putting other elements into another crystal's structure, and relaxing or resizing it with learned potentials"}, "ground_state": {"method": "r²SCAN", "program": "dft", "energy_above_hull_meV_per_atom": 2, "magnetic_order": "none"}, "notes_on_the_results": {"notes": ["The direction of the lowest principal value lies 2° from the normal to a and b.", "The conductivity would be 2% higher without four-phonon scattering, and unchanged in the relaxation-time approximation.", "Our own correction for the longest sound waves, which phono3py's mesh samples poorly, gives 19% of the conductivity.", "The grains' walls are taken to scatter every phonon. The conductivity in grains includes 0.55 W/(m K) of tunnelling, which was calculated again with the walls' scattering added to the modes' widths. The values by axis within one grain include tunnelling.", "Tunnelling isn't calculated again for the mean values without four-phonon scattering and with one isotope of each element, but is held at 0.54 W/(m K).", "By the fitted force constants, the lowest optical mode at Γ is 101 cm⁻¹, with 70% of its kinetic energy on Lu (37% on Lu3 and 17% on Lu1) and 25% on Y (20% on Y4); and the lowest mode of the waves that double the cell, at q = (0, 0, 1/2), is 62 cm⁻¹, moving the atoms mostly along a, with 52% of its kinetic energy on Lu (21% on Lu3 and 16% on Lu1), 35% on Y (14% on Y6) and 13% on O. A mode can be low because its atoms are heavy, so these shares needn't show which atom is held most loosely.", "A separate calculation of its harmonic spectrum, by frozen waves, found no imaginary mode at its own wavevectors."]}, "run_times": {"this_property": ["Drawing of randomly displaced supercells: 11 s on 4 vCPUs (Intel Xeon).", "r²SCAN single point, 146 runs: from 8 s (120 atoms, 2 k-points) to 2.4 min (200 atoms, 4 k-points) on 16 vCPUs, summing to 92 min.", "r²SCAN DFPT permittivity and Born charges with their ground state (40 atoms, 24 k-points, further k-points of its own for the field's response): 58 s on 16 vCPUs (AMD EPYC).", "phono3py and FourPhonon, phonon Boltzmann transport with three-phonon scattering and randomly sampled four-phonon processes, after a fit of force constants to given forces (40 atoms, 150 three-phonon q-points): 66 min on 16 vCPUs (Intel Xeon).", "Together these used 42 vCPU-hours."]}}